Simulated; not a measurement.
{"series": "Selective deposition: MoO₂Cl₂ [dichlorodioxomolybdenum] on a layer of SiPh(OMe)₃ [trimethoxy(phenyl)silane] on each surface", "what_changes": "the surface", "about": "These values are gathered from the members' own records, and the series may have further members that aren't given here. A pair of members is compared in the methods that have both. The methods disagree on it if two put it in opposite orders, each by more than any stated margin, and it's otherwise too close to tell if one is within that margin. Signs are counted likewise. A percentage is null where the mean size is within the margin. Agreement between methods doesn't show that they're right.", "quantities": [{"quantity": "the whole precursor's adsorption energy on the full layer, in eV", "methods_and_checks": ["Plane-wave PAW DFT on slabs in the DFT code. Learned potentials proposed the structures, r²SCAN+rVV10 converged them, and any other method is a single point on those. Energies have no zero-point terms. Each member has the fastest of its searched reactions, by transition-state theory at 250 °C and 10 Pa, so the sort can change along the series. A product can fall back until its by-product leaves, or until a further step uses it up, which is assumed to take a second. An H atom that splits off an arriving molecule on a metal is assumed not to return. The layer is one packing in a small periodic cell, on an ideal slab, and a missing molecule repeats in every cell. A real layer has a range of gaps, and boundaries and dirt, and can spread aside to make room. A co-reactant can also change it, as by hydrolysing a silane's remaining ligands. So these numbers don't say whether a real film grows. No barrier in a layer has been checked against a measurement. Forty cases on layers were searched again, from another seed and with twice the effort. In r²SCAN+rVV10, 76 bound states moved by 0.06 eV on average (5% of the binding), and three were lower by 0.2 to 0.9 eV. 126 reactions' tops moved by 0.15 eV (13% of their mean distance from the gas's level): 12 were lower by 0.2 to 1.3 eV, and 14 higher by 0.2 to 1.0. So the fastest rate at 250 °C moved over a hundredfold on 17 of 75 faces. Both searches share their potentials and their rules for sites, and can miss the same path. These are calculated steps on ideal slabs, and no forecast of whether or where a film grows, even where the methods agree. A rule that we built on such steps called 22 of 50 published cases of selective deposition rightly (44%), where always saying “no selectivity” gets 25."], "members": [{"member": "amorphous Al₂O₃ with 7.2 OH per nm²", "r²SCAN+rVV10": -0.85, "rev-vdW-DF2": -0.53, "optB88-vdW": -0.82, "HSE06-D3(BJ)": -0.93, "ωB97M-V": -0.88}, {"member": "amorphous SiO₂ with 4.1 OH per nm²", "r²SCAN+rVV10": -0.73, "rev-vdW-DF2": -0.4, "optB88-vdW": -0.66, "HSE06-D3(BJ)": -0.67, "ωB97M-V": -0.8}, {"member": "bare Mo(110)", "r²SCAN+rVV10": -4.85, "rev-vdW-DF2": -4.27, "optB88-vdW": -4.34}, {"member": "bare TiN(100)", "r²SCAN+rVV10": -5.22, "rev-vdW-DF2": -4.45, "optB88-vdW": -4.75}], "agreement": {"margin": 0.1, "all methods": {"on_each_member's_sign": {"agree": 4, "disagree": 0}, "on_each_pair's_order": {"agree": 5, "disagree": 0, "too_close_to_tell": 1}}, "rev-vdW-DF2 against r²SCAN+rVV10": {"on_each_member's_sign": {"agree": 4, "disagree": 0}, "on_each_pair's_order": {"agree": 6, "disagree": 0}, "mean_difference": 0.5, "mean_absolute_difference_as_percent_of_the_mean_size": 17.2, "mean_absolute_difference_in_changes_between_members_as_percent_of_their_mean_size": 9.2}, "optB88-vdW against r²SCAN+rVV10": {"on_each_member's_sign": {"agree": 4, "disagree": 0}, "on_each_pair's_order": {"agree": 6, "disagree": 0}, "mean_difference": 0.27, "mean_absolute_difference_as_percent_of_the_mean_size": 9.3, "mean_absolute_difference_in_changes_between_members_as_percent_of_their_mean_size": 10.5}, "HSE06-D3(BJ) against r²SCAN+rVV10": {"on_each_member's_sign": {"agree": 2, "disagree": 0}, "on_each_pair's_order": {"agree": 1, "disagree": 0}, "mean_difference": -0.01, "mean_absolute_difference_as_percent_of_the_mean_size": 8.9, "mean_absolute_difference_in_changes_between_members_as_percent_of_their_mean_size": 116.7}, "ωB97M-V against r²SCAN+rVV10": {"on_each_member's_sign": {"agree": 2, "disagree": 0}, "on_each_pair's_order": {"agree": 0, "disagree": 0, "too_close_to_tell": 1}, "mean_difference": -0.05, "mean_absolute_difference_as_percent_of_the_mean_size": 6.3, "mean_absolute_difference_in_changes_between_members_as_percent_of_their_mean_size": 33.3}}}, {"quantity": "the energy of the fastest reaction's top on the full layer, from the reactants, in eV", "methods_and_checks": ["Plane-wave PAW DFT on slabs in the DFT code. Learned potentials proposed the structures, r²SCAN+rVV10 converged them, and any other method is a single point on those. Energies have no zero-point terms. Each member has the fastest of its searched reactions, by transition-state theory at 250 °C and 10 Pa, so the sort can change along the series. A product can fall back until its by-product leaves, or until a further step uses it up, which is assumed to take a second. An H atom that splits off an arriving molecule on a metal is assumed not to return. The layer is one packing in a small periodic cell, on an ideal slab, and a missing molecule repeats in every cell. A real layer has a range of gaps, and boundaries and dirt, and can spread aside to make room. A co-reactant can also change it, as by hydrolysing a silane's remaining ligands. So these numbers don't say whether a real film grows. No barrier in a layer has been checked against a measurement. Forty cases on layers were searched again, from another seed and with twice the effort. In r²SCAN+rVV10, 76 bound states moved by 0.06 eV on average (5% of the binding), and three were lower by 0.2 to 0.9 eV. 126 reactions' tops moved by 0.15 eV (13% of their mean distance from the gas's level): 12 were lower by 0.2 to 1.3 eV, and 14 higher by 0.2 to 1.0. So the fastest rate at 250 °C moved over a hundredfold on 17 of 75 faces. Both searches share their potentials and their rules for sites, and can miss the same path. These are calculated steps on ideal slabs, and no forecast of whether or where a film grows, even where the methods agree. A rule that we built on such steps called 22 of 50 published cases of selective deposition rightly (44%), where always saying “no selectivity” gets 25."], "members": [{"member": "amorphous Al₂O₃ with 7.2 OH per nm²", "note": "O–H* + MoO₂Cl₂ → O–MoO₂Cl* + HCl.", "r²SCAN+rVV10": 0.04, "rev-vdW-DF2": 0.32, "optB88-vdW": 0.08, "HSE06-D3(BJ)": -0.01, "ωB97M-V": -0.11}, {"member": "amorphous SiO₂ with 4.1 OH per nm²", "note": "O–H* + MoO₂Cl₂ → O–MoO₂Cl* + HCl.", "r²SCAN+rVV10": -0.23, "rev-vdW-DF2": 0.06, "optB88-vdW": -0.2, "HSE06-D3(BJ)": -0.12, "ωB97M-V": -0.23}, {"member": "bare Mo(110)", "note": "MoO₂Cl₂ → MoO₂Cl* + Cl*.", "r²SCAN+rVV10": -4.63, "rev-vdW-DF2": -4.04, "optB88-vdW": -4.12}, {"member": "bare TiN(100)", "note": "No further reaction was searched, since in the learned potential the precursor reacts freely with the face itself. The products of scission of its Mo–Cl bond didn't keep their bonds as DFT relaxed them."}], "agreement": {"margin": 0.1, "all methods": {"on_each_member's_sign": {"agree": 1, "disagree": 1, "too_close_to_tell": 1}, "on_each_pair's_order": {"agree": 3, "disagree": 0}}, "rev-vdW-DF2 against r²SCAN+rVV10": {"on_each_member's_sign": {"agree": 1, "disagree": 0, "too_close_to_tell": 2}, "on_each_pair's_order": {"agree": 3, "disagree": 0}, "mean_difference": 0.387, "mean_absolute_difference_as_percent_of_the_mean_size": 23.7, "mean_absolute_difference_in_changes_between_members_as_percent_of_their_mean_size": 6.6}, "optB88-vdW against r²SCAN+rVV10": {"on_each_member's_sign": {"agree": 2, "disagree": 0, "too_close_to_tell": 1}, "on_each_pair's_order": {"agree": 3, "disagree": 0}, "mean_difference": 0.193, "mean_absolute_difference_as_percent_of_the_mean_size": 11.8, "mean_absolute_difference_in_changes_between_members_as_percent_of_their_mean_size": 10.3}, "HSE06-D3(BJ) against r²SCAN+rVV10": {"on_each_member's_sign": {"agree": 1, "disagree": 0, "too_close_to_tell": 1}, "on_each_pair's_order": {"agree": 1, "disagree": 0}, "mean_difference": 0.03, "mean_absolute_difference_as_percent_of_the_mean_size": 59.3, "mean_absolute_difference_in_changes_between_members_as_percent_of_their_mean_size": 59.3}, "ωB97M-V against r²SCAN+rVV10": {"on_each_member's_sign": {"agree": 1, "disagree": 0, "too_close_to_tell": 1}, "on_each_pair's_order": {"agree": 1, "disagree": 0}, "mean_difference": -0.075, "mean_absolute_difference_as_percent_of_the_mean_size": 55.6, "mean_absolute_difference_in_changes_between_members_as_percent_of_their_mean_size": 55.6}}}, {"quantity": "the whole precursor's adsorption energy on the layer with one molecule missing, in eV", "methods_and_checks": ["Plane-wave PAW DFT on slabs in the DFT code. Learned potentials proposed the structures, r²SCAN+rVV10 converged them, and any other method is a single point on those. Energies have no zero-point terms. Each member has the fastest of its searched reactions, by transition-state theory at 250 °C and 10 Pa, so the sort can change along the series. A product can fall back until its by-product leaves, or until a further step uses it up, which is assumed to take a second. An H atom that splits off an arriving molecule on a metal is assumed not to return. The layer is one packing in a small periodic cell, on an ideal slab, and a missing molecule repeats in every cell. A real layer has a range of gaps, and boundaries and dirt, and can spread aside to make room. A co-reactant can also change it, as by hydrolysing a silane's remaining ligands. So these numbers don't say whether a real film grows. No barrier in a layer has been checked against a measurement. Forty cases on layers were searched again, from another seed and with twice the effort. In r²SCAN+rVV10, 76 bound states moved by 0.06 eV on average (5% of the binding), and three were lower by 0.2 to 0.9 eV. 126 reactions' tops moved by 0.15 eV (13% of their mean distance from the gas's level): 12 were lower by 0.2 to 1.3 eV, and 14 higher by 0.2 to 1.0. So the fastest rate at 250 °C moved over a hundredfold on 17 of 75 faces. Both searches share their potentials and their rules for sites, and can miss the same path. These are calculated steps on ideal slabs, and no forecast of whether or where a film grows, even where the methods agree. A rule that we built on such steps called 22 of 50 published cases of selective deposition rightly (44%), where always saying “no selectivity” gets 25."], "members": [{"member": "amorphous Al₂O₃ with 7.2 OH per nm²", "r²SCAN+rVV10": -1.41, "rev-vdW-DF2": -1.1, "optB88-vdW": -1.37, "HSE06-D3(BJ)": -1.57, "ωB97M-V": -1.49}, {"member": "amorphous SiO₂ with 4.1 OH per nm²", "r²SCAN+rVV10": -0.96, "rev-vdW-DF2": -0.8, "optB88-vdW": -1.07, "HSE06-D3(BJ)": -1.1, "ωB97M-V": -1.02}, {"member": "bare Mo(110)", "r²SCAN+rVV10": -5.49, "rev-vdW-DF2": -4.94, "optB88-vdW": -4.93}, {"member": "bare TiN(100)", "r²SCAN+rVV10": -5.1, "rev-vdW-DF2": -4.4, "optB88-vdW": -4.64}], "agreement": {"margin": 0.1, "all methods": {"on_each_member's_sign": {"agree": 4, "disagree": 0}, "on_each_pair's_order": {"agree": 6, "disagree": 0}}, "rev-vdW-DF2 against r²SCAN+rVV10": {"on_each_member's_sign": {"agree": 4, "disagree": 0}, "on_each_pair's_order": {"agree": 6, "disagree": 0}, "mean_difference": 0.43, "mean_absolute_difference_as_percent_of_the_mean_size": 13.3, "mean_absolute_difference_in_changes_between_members_as_percent_of_their_mean_size": 10.8}, "optB88-vdW against r²SCAN+rVV10": {"on_each_member's_sign": {"agree": 4, "disagree": 0}, "on_each_pair's_order": {"agree": 6, "disagree": 0}, "mean_difference": 0.238, "mean_absolute_difference_as_percent_of_the_mean_size": 9.0, "mean_absolute_difference_in_changes_between_members_as_percent_of_their_mean_size": 14.1}, "HSE06-D3(BJ) against r²SCAN+rVV10": {"on_each_member's_sign": {"agree": 2, "disagree": 0}, "on_each_pair's_order": {"agree": 1, "disagree": 0}, "mean_difference": -0.15, "mean_absolute_difference_as_percent_of_the_mean_size": 12.7, "mean_absolute_difference_in_changes_between_members_as_percent_of_their_mean_size": 4.4}, "ωB97M-V against r²SCAN+rVV10": {"on_each_member's_sign": {"agree": 2, "disagree": 0}, "on_each_pair's_order": {"agree": 1, "disagree": 0}, "mean_difference": -0.07, "mean_absolute_difference_as_percent_of_the_mean_size": 5.9, "mean_absolute_difference_in_changes_between_members_as_percent_of_their_mean_size": 4.4}}}, {"quantity": "the energy of the fastest reaction's top on the layer with one molecule missing, from the reactants, in eV", "methods_and_checks": ["Plane-wave PAW DFT on slabs in the DFT code. Learned potentials proposed the structures, r²SCAN+rVV10 converged them, and any other method is a single point on those. Energies have no zero-point terms. Each member has the fastest of its searched reactions, by transition-state theory at 250 °C and 10 Pa, so the sort can change along the series. A product can fall back until its by-product leaves, or until a further step uses it up, which is assumed to take a second. An H atom that splits off an arriving molecule on a metal is assumed not to return. The layer is one packing in a small periodic cell, on an ideal slab, and a missing molecule repeats in every cell. A real layer has a range of gaps, and boundaries and dirt, and can spread aside to make room. A co-reactant can also change it, as by hydrolysing a silane's remaining ligands. So these numbers don't say whether a real film grows. No barrier in a layer has been checked against a measurement. Forty cases on layers were searched again, from another seed and with twice the effort. In r²SCAN+rVV10, 76 bound states moved by 0.06 eV on average (5% of the binding), and three were lower by 0.2 to 0.9 eV. 126 reactions' tops moved by 0.15 eV (13% of their mean distance from the gas's level): 12 were lower by 0.2 to 1.3 eV, and 14 higher by 0.2 to 1.0. So the fastest rate at 250 °C moved over a hundredfold on 17 of 75 faces. Both searches share their potentials and their rules for sites, and can miss the same path. These are calculated steps on ideal slabs, and no forecast of whether or where a film grows, even where the methods agree. A rule that we built on such steps called 22 of 50 published cases of selective deposition rightly (44%), where always saying “no selectivity” gets 25."], "members": [{"member": "amorphous Al₂O₃ with 7.2 OH per nm²", "note": "O–H* + MoO₂Cl₂ → O–MoO₂Cl* + HCl. Somewhere on its path other bonds changed too, or an inhibitor was pushed up.", "r²SCAN+rVV10": -0.76, "rev-vdW-DF2": -0.53, "optB88-vdW": -0.74, "HSE06-D3(BJ)": -0.91, "ωB97M-V": -0.66}, {"member": "amorphous SiO₂ with 4.1 OH per nm²", "note": "O–H* + MoO₂Cl₂ → O–MoO₂Cl* + HCl.", "r²SCAN+rVV10": -0.17, "rev-vdW-DF2": 0.0, "optB88-vdW": -0.2, "HSE06-D3(BJ)": -0.13, "ωB97M-V": -0.14}, {"member": "bare Mo(110)", "note": "MoO₂Cl₂ → MoO₂Cl* + Cl*. It's taken to have no barrier, which DFT didn't test."}, {"member": "bare TiN(100)", "note": "MoO₂Cl₂ → MoO₂Cl* + Cl*.", "r²SCAN+rVV10": -4.46, "rev-vdW-DF2": -3.74, "optB88-vdW": -4.02}], "agreement": {"margin": 0.1, "all methods": {"on_each_member's_sign": {"agree": 2, "disagree": 0, "too_close_to_tell": 1}, "on_each_pair's_order": {"agree": 3, "disagree": 0}}, "rev-vdW-DF2 against r²SCAN+rVV10": {"on_each_member's_sign": {"agree": 2, "disagree": 0, "too_close_to_tell": 1}, "on_each_pair's_order": {"agree": 3, "disagree": 0}, "mean_difference": 0.373, "mean_absolute_difference_as_percent_of_the_mean_size": 20.8, "mean_absolute_difference_in_changes_between_members_as_percent_of_their_mean_size": 12.8}, "optB88-vdW against r²SCAN+rVV10": {"on_each_member's_sign": {"agree": 3, "disagree": 0}, "on_each_pair's_order": {"agree": 3, "disagree": 0}, "mean_difference": 0.143, "mean_absolute_difference_as_percent_of_the_mean_size": 9.1, "mean_absolute_difference_in_changes_between_members_as_percent_of_their_mean_size": 11.0}, "HSE06-D3(BJ) against r²SCAN+rVV10": {"on_each_member's_sign": {"agree": 2, "disagree": 0}, "on_each_pair's_order": {"agree": 1, "disagree": 0}, "mean_difference": -0.055, "mean_absolute_difference_as_percent_of_the_mean_size": 20.4, "mean_absolute_difference_in_changes_between_members_as_percent_of_their_mean_size": 32.2}, "ωB97M-V against r²SCAN+rVV10": {"on_each_member's_sign": {"agree": 2, "disagree": 0}, "on_each_pair's_order": {"agree": 1, "disagree": 0}, "mean_difference": 0.065, "mean_absolute_difference_as_percent_of_the_mean_size": 14.0, "mean_absolute_difference_in_changes_between_members_as_percent_of_their_mean_size": 11.9}}}]}